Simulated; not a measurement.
{"formula": "Zr4Ni7Ge6", "space_group": "Im-3m", "property": "plasma frequency and Fermi velocity", "method": {"name": "r²SCAN", "program": "The DFT code and BoltzTraP2 26.3.1", "known_error": "In our tests on 28 metals, its plasma frequencies missed the measured ones by 13% in the median and were mostly too high, most of all in the magnets Fe and FeSn, at 1.7 and 2.6 times the measured."}, "notes": ["BoltzTraP2 interpolated the bands from 560 irreducible k-points. The sums over the Fermi surface are at 300 K, without spin–orbit coupling. The plasma frequency is Drude's, unscreened. All electrons are taken to have one mean free path λ, which isn't calculated. Correlations that make electrons heavier are left out.", "These are the figures of the magnetic order that is given, and can change much with that order."], "caution": "The crystal's structure or ground state is in some doubt; see the notes after the results.", "structure": {"cell": {"a": 7.899}, "sites": [["Zr", "8c", 0.25, 0.25, 0.25], ["Ni", "2a", 0, 0, 0], ["Ni", "12d", 0.25, 0, 0.5], ["Ge", "12e", 0.3174, 0, 0]], "relaxed_in": "r²SCAN", "starting_structure": "a guess, made by putting other elements into another crystal's structure, and relaxing or resizing it with learned potentials"}, "values": {"plasma_frequency_eV": 2.39, "rms_fermi_velocity_1e5_m_per_s": 2.08, "resistivity_times_mean_free_path_1e-16_ohm_m2": 20.2, "spin_polarisation_of_current_percent": 33}, "ground_state": {"method": "r²SCAN", "program": "dft", "energy_above_hull_meV_per_atom": 60, "magnetic_order": "ferromagnetic"}, "notes_on_the_results": {"notes": ["The mean plasma frequency is 1.95 eV for the majority spin and 1.38 eV for the minority spin, which add in squares. In these sums the two spins have 0.31 and 0.42 states per eV and atom, with root-mean-square velocities of 2.60 and 1.59 × 10⁵ m/s. With one relaxation time, the current's spin polarisation is 33%, in favour of the majority spin.", "The remaining notes are on the crystal's structure and ground state.", "DFT often gives a metal weak moments that the real one lacks, so this one's may not be real."]}, "run_times": {"this_property": ["r²SCAN single point with band energies, 10 runs (17 atoms, 8×8×8 k-mesh, spin-polarised): from 22 s (bands at 47 k-points) to 3.0 min (bands at 320 k-points) on 16 vCPUs, summing to 10 min.", "BoltzTraP2, band interpolation and Boltzmann transport, 5 runs (17 atoms): from 6 s (15 bands, 20 irreducible k-points) to 12 s (16 bands, 560 irreducible k-points) on 4 vCPUs (Intel Xeon), summing to 37 s.", "Together these used 2.8 vCPU-hours."]}}